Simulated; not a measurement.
{"formula": "Gd3Mg2Sb3O14", "space_group": "R-3m", "property": "orbital make-up of the electronic states", "method": {"name": "r²SCAN, with Löwdin's projections of the states", "program": "our DFT code", "known_error": "In our tests on 61 crystals, our DFT code and VASP agreed within 0.05 eV on a centre and 1 point on a share nine times in ten, but another choice of orbitals often changes a share by 10 to 60% of itself, and typically moves a centre by 0.1 eV, or by 0.3 for an early metal's d and 0.7 for a metal's p."}, "notes": ["Our DFT code projects the states on free atoms' orbitals, made orthogonal by Löwdin's method, and our own script averages over energy, so counts and shares are approximate.", "A shell's centre is the mean energy of the middle 80% of its filled states, over all its element's atoms, and its marks are the means around their 10% and 90% points. Its count includes its share of the bonds, so a formally empty shell has one too.", "What a shell has below the lowest energy that is counted, as in the 2s bands of N, O and F, is left out, so its count can be short.", "r²SCAN puts Gd's filled 4f states about 3 eV too high, and its empty ones too low.", "Energies are from the valence-band top, and states are counted down to −12 eV, or −17 for Sb 5s. A shell may have gaps between its marks, so its centre is a mean and needn't be a level. Weight in a distant band can pull a mark far out, and the centre too.", "The shares of the highest filled and the lowest empty state are means over any states that are degenerate with them. Those within 0.3 eV can differ, since a flatter band nearby can outweigh that state.", "The rest of the states lies in shells that aren't named, such as most elements' outer s, or in no orbital, as between the atoms. At the lowest empty state it is so large that the named shells are a poor description. Most metals' empty p shells aren't projected on, so their neighbours' counts and shares take in part of that weight.", "The d shell of Gd is wide enough to take in part of the neighbours' states, so its weight in the filled states can be too high.", "These states are calculated without spin–orbit coupling, which would split Gd 4f and Sb 5p.", "The remaining notes are on the crystal's structure and ground state.", "The gap in r²SCAN is typically 20 to 30% too narrow, by our tests.", "r²SCAN can choose the wrong magnetic order, or give one to a crystal that really has none."], "caution": "The crystal's structure or ground state is in some doubt; see the notes after the results.", "structure": {"cell": {"a": 7.359, "c": 17.374}, "sites": [["Gd", "9d", 0.5, 0, 0.5], ["Mg", "3a", 0, 0, 0], ["Mg", "3b", 0, 0, 0.5], ["Sb", "9e", 0.5, 0, 0], ["O", "6c", 0, 0, 0.1152], ["O", "18h", 0.1352, 0.8648, 0.6886], ["O", "18h", 0.145, 0.855, 0.4436]], "relaxed_in": "r²SCAN", "starting_structure": "a guess, made by putting other elements into another crystal's structure, and relaxing or resizing it with learned potentials"}, "values": {"filled_shells": {"Gd 5d": {"electrons_per_atom": 1.1, "centre_eV": -2.37, "lower_mark_eV": -4.4, "upper_mark_eV": -1.0}, "Gd 4f": {"electrons_per_atom": 7.1, "centre_eV": -2.28, "lower_mark_eV": -2.5, "upper_mark_eV": -1.7}, "Sb 5s": {"electrons_per_atom": 0.7, "centre_eV": -7.97, "lower_mark_eV": -9.6, "upper_mark_eV": -4.9}, "Sb 5p": {"electrons_per_atom": 1.1, "centre_eV": -4.68, "lower_mark_eV": -6.7, "upper_mark_eV": -2.5}, "O 2p": {"electrons_per_atom": 5.1, "centre_eV": -2.18, "lower_mark_eV": -5.1, "upper_mark_eV": -0.6}}, "shares_within_0.3_eV_of_the_valence_band_top_percent": {"O 2p": 87, "Gd 4f": 9, "Gd 5d": 1, "the rest": 2}, "shares_within_0.3_eV_of_the_conduction_band_bottom_percent": {"Sb 5s": 34, "O 2p": 27, "Gd 5d": 1, "Gd 4f": 1, "the rest": 37}, "shares_of_the_highest_filled_state_percent": {"O 2p": 89, "Gd 4f": 9, "the rest": 2}, "shares_of_the_lowest_empty_state_percent": {"Sb 5s": 33, "O 2p": 23, "Gd 5d": 1, "the rest": 42}, "other_spins_edge_below_the_valence_band_top_eV": 0.09, "other_spins_edge_above_the_conduction_band_bottom_eV": 0.02, "top_and_bottom_have_opposite_spins": false}, "ground_state": {"method": "r²SCAN", "program": "our DFT code", "energy_above_hull_meV_per_atom": 0, "magnetic_order": "ferrimagnetic", "kind_of_order_is_decided_in_this_method": false}, "notes_on_the_results": {"notes": ["The remaining notes are on the crystal's structure and ground state.", "The magnetic order is undecided, since the lowest states are too close to rank with confidence.", "The gap depends on the order: in r²SCAN and on the same k-points, another state, with opposed spins and no net moment, has a gap that is 0.14 eV wider."]}, "run_times": {"this_property": ["Our DFT code, r²SCAN single point with density of states (22 atoms, 5×5×5 k-mesh, 10×10×10 k-mesh for the density of states, spin-polarised): 3.4 min on 16 vCPUs (Intel Xeon)."]}}